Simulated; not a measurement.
{"series": "Selective deposition: each precursor on a layer of SiMe₃(NMe₂) [(dimethylamino)trimethylsilane] on bare tetragonal W₂N(001), of the β-Mo₂N type", "what_changes": "the precursor", "about": "These values are gathered from the members' own records, and the series may have further members that aren't given here. A pair of members is compared in the methods that have both. The methods disagree on it if two put it in opposite orders, each by more than any stated margin, and it's otherwise too close to tell if one is within that margin. Signs are counted likewise. A percentage is null where the mean size is within the margin. Agreement between methods doesn't show that they're right.", "quantities": [{"quantity": "the whole precursor's adsorption energy on the full layer, in eV", "methods_and_checks": ["Plane-wave PAW DFT on slabs in the DFT code. Learned potentials proposed the structures, r²SCAN+rVV10 converged them, and any other method is a single point on those. Energies have no zero-point terms. Each member has the fastest of its searched reactions, by transition-state theory at 250 °C and 10 Pa, so the sort can change along the series. A product can fall back until its by-product leaves, or until a further step uses it up, which is assumed to take a second. An H atom that splits off an arriving molecule on a metal is assumed not to return. The layer is one packing in a small periodic cell, on an ideal slab, and a missing molecule repeats in every cell. A real layer has a range of gaps, and boundaries and dirt, and can spread aside to make room. A co-reactant can also change it, as by hydrolysing a silane's remaining ligands. So these numbers don't say whether a real film grows. No barrier in a layer has been checked against a measurement. Forty cases on layers were searched again, from another seed and with twice the effort. In r²SCAN+rVV10, 76 bound states moved by 0.06 eV on average (5% of the binding), and three were lower by 0.2 to 0.9 eV. 126 reactions' tops moved by 0.15 eV (13% of their mean distance from the gas's level): 12 were lower by 0.2 to 1.3 eV, and 14 higher by 0.2 to 1.0. So the fastest rate at 250 °C moved over a hundredfold on 17 of 75 faces. Both searches share their potentials and their rules for sites, and can miss the same path. These are calculated steps on ideal slabs, and no forecast of whether or where a film grows, even where the methods agree. A rule that we built on such steps called 22 of 50 published cases of selective deposition rightly (44%), where always saying “no selectivity” gets 25."], "members": [{"member": "Hf(NMe₂)₄ [tetrakis(dimethylamido)hafnium]", "r²SCAN+rVV10": -1.08, "rev-vdW-DF2": -0.86, "optB88-vdW": -1.23}, {"member": "MoO₂Cl₂ [dichlorodioxomolybdenum]", "r²SCAN+rVV10": -6.29, "rev-vdW-DF2": -5.39, "optB88-vdW": -5.48}]}, {"quantity": "the energy of the fastest reaction's top on the full layer, from the reactants, in eV"}, {"quantity": "the whole precursor's adsorption energy on the layer with one molecule missing, in eV", "methods_and_checks": ["Plane-wave PAW DFT on slabs in the DFT code. Learned potentials proposed the structures, r²SCAN+rVV10 converged them, and any other method is a single point on those. Energies have no zero-point terms. Each member has the fastest of its searched reactions, by transition-state theory at 250 °C and 10 Pa, so the sort can change along the series. A product can fall back until its by-product leaves, or until a further step uses it up, which is assumed to take a second. An H atom that splits off an arriving molecule on a metal is assumed not to return. The layer is one packing in a small periodic cell, on an ideal slab, and a missing molecule repeats in every cell. A real layer has a range of gaps, and boundaries and dirt, and can spread aside to make room. A co-reactant can also change it, as by hydrolysing a silane's remaining ligands. So these numbers don't say whether a real film grows. No barrier in a layer has been checked against a measurement. Forty cases on layers were searched again, from another seed and with twice the effort. In r²SCAN+rVV10, 76 bound states moved by 0.06 eV on average (5% of the binding), and three were lower by 0.2 to 0.9 eV. 126 reactions' tops moved by 0.15 eV (13% of their mean distance from the gas's level): 12 were lower by 0.2 to 1.3 eV, and 14 higher by 0.2 to 1.0. So the fastest rate at 250 °C moved over a hundredfold on 17 of 75 faces. Both searches share their potentials and their rules for sites, and can miss the same path. These are calculated steps on ideal slabs, and no forecast of whether or where a film grows, even where the methods agree. A rule that we built on such steps called 22 of 50 published cases of selective deposition rightly (44%), where always saying “no selectivity” gets 25."], "members": [{"member": "Hf(NMe₂)₄ [tetrakis(dimethylamido)hafnium]", "r²SCAN+rVV10": -1.16, "rev-vdW-DF2": -0.68, "optB88-vdW": -0.94}, {"member": "MoO₂Cl₂ [dichlorodioxomolybdenum]", "note": "The full layer's own pose binds less well without the missing molecule.", "r²SCAN+rVV10": -6.07, "rev-vdW-DF2": -5.15, "optB88-vdW": -5.17}]}, {"quantity": "the energy of the fastest reaction's top on the layer with one molecule missing, from the reactants, in eV"}]}